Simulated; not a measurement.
{"formula": "Fr2MnTiS4", "space_group": "Fddd", "property": "orbital make-up of the electronic states", "method": {"name": "r²SCAN+rVV10, with Löwdin's projections of the states", "program": "our DFT code", "known_error": "In our tests on 61 crystals, our DFT code and VASP agreed within 0.05 eV on a centre and 1 point on a share nine times in ten, but another choice of orbitals often changes a share by 10 to 60% of itself, and typically moves a centre by 0.1 eV, or by 0.3 for an early metal's d and 0.7 for a metal's p."}, "notes": ["Our DFT code projects the states on free atoms' orbitals, made orthogonal by Löwdin's method, and our own script averages over energy, so counts and shares are approximate.", "A shell's centre is the mean energy of the middle 80% of its filled states, over all its element's atoms, and its marks are the means around their 10% and 90% points. Its count includes its share of the bonds, so a formally empty shell has one too.", "Energies are from the valence-band top, and states are counted down to −12 eV, or −17 for Ti 3d and S 3p. A shell may have gaps between its marks, so its centre is a mean and needn't be a level. Weight in a distant band can pull a mark far out, and the centre too.", "The shares of the highest filled and the lowest empty state are means over any states that are degenerate with them. Those within 0.3 eV can differ, since a flatter band nearby can outweigh that state.", "The rest of the states lies in shells that aren't named, such as most elements' outer s, or in no orbital, as between the atoms. Most metals' empty p shells aren't projected on, so their neighbours' counts and shares take in part of that weight.", "The values leave out spin–orbit coupling.", "The remaining notes are on the crystal's structure and ground state.", "Nearly all the compounds of Fr from which the hull is built are copies of like elements' compounds, so a missing competing phase is likelier than usual.", "Without a U, the gap in r²SCAN+rVV10 of a compound with moments on an open d shell can be several times too narrow.", "r²SCAN+rVV10 can choose the wrong magnetic order, or give one to a crystal that really has none."], "values": {"filled_shells": {"Mn 3d": {"electrons_per_atom": 5.3, "centre_eV": -2.66, "lower_mark_eV": -3.8, "upper_mark_eV": -0.7}, "Ti 3d": {"electrons_per_atom": 2.7, "centre_eV": null, "lower_mark_eV": null, "upper_mark_eV": -1.4}, "S 3p": {"electrons_per_atom": 4.9, "centre_eV": -2.38, "lower_mark_eV": -3.7, "upper_mark_eV": -0.9}}, "shares_within_0.3_eV_of_the_valence_band_top_percent": {"S 3p": 67, "Mn 3d": 28, "Ti 3d": 2, "the rest": 3}, "shares_within_0.3_eV_of_the_conduction_band_bottom_percent": {"Ti 3d": 49, "Mn 3d": 29, "S 3p": 11, "the rest": 10}, "shares_of_the_highest_filled_state_percent": {"S 3p": 70, "Mn 3d": 26, "Ti 3d": 1, "the rest": 3}, "shares_of_the_lowest_empty_state_percent": {"Ti 3d": 49, "Mn 3d": 28, "S 3p": 11, "the rest": 12}}, "structure": {"origin_choice": 2, "cell": {"a": 5.89, "b": 14.013, "c": 24.794}, "sites": [["Fr", "16g", 0.125, 0.125, 0.3003], ["Mn", "8a", 0.125, 0.125, 0.125], ["Ti", "8b", 0.125, 0.125, 0.625], ["S", "32h", 0.1114, 0.2828, 0.8247]], "relaxed_in": "r²SCAN+rVV10", "starting_structure": "a guess, made by putting other elements into another crystal's structure, with its cell estimated from like compounds, by learned potentials and a fit to DFT's volumes"}, "ground_state": {"method": "r²SCAN+rVV10", "program": "our DFT code", "energy_above_hull_meV_per_atom": 1, "magnetic_order": "antiferromagnetic"}, "notes_on_the_results": {"notes": ["Part of Ti 3d lies far down, among the s bands, which pull its lower mark down to −7.0 eV, and can pull its centre too, which comes out at −2.54 eV, so neither is given as a value."]}, "run_times": {"this_property": ["Our DFT code, r²SCAN+rVV10 single point with density of states (16 atoms, 5×5×5 k-mesh, 11×11×11 k-mesh for the density of states, spin-polarised): 9.0 min on 16 vCPUs (Intel Xeon)."]}}